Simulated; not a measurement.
{"property": "nucleation of a metal on a surface: a small cluster, flat against heaped", "metal": "Mg", "atoms": 4, "substrate": "Si(100)-(2×1), with one H on each dimer atom", "series": ["Mg clusters on Si(100)-(2×1), with one H on each dimer atom, by the number of atoms", "Clusters of 4 atoms on Si(100)-(2×1), with one H on each dimer atom, by the metal", "Clusters of 4 Mg atoms, by the substrate"], "slab": "The slab was cut from the bulk crystal, with 7 atomic layers and an H-capped back. The lowest 2 layers and their H are held. Its cell has 80 atoms. This is the flat monohydride, whereas a wafer that was last cleaned in HF is rougher and richer in H.", "method": "Plane-wave PAW DFT, with a dipole correction, a 2×2 k-mesh shifted off Γ and 0.03 eV of Gaussian smearing, from which the energies are extrapolated to none. r²SCAN+rVV10 (cutoff 510 eV) chose the structures. PBEsol (510 eV) and rev-vdW-DF2 (510 eV) relaxed those again wherever they give a value, with no wider search. All are on r²SCAN+rVV10's lattice. HSE06+D3(BJ) (510 eV) gives single points on r²SCAN+rVV10's structures. In the DFT code each final energy had a search for lower electronic states with collinear spins, which doesn't try every magnetic order. There is no spin–orbit, zero-point or thermal term, and no vibrations were calculated. The free atom is in each method's lowest state, which needn't be the real atom's.", "search": "The learned potentials PET-MAD-S v1.6.0 and PET-OMat-S v1.0.0 (with D3) and a third one relaxed 562 random, grown and altered starts, some of them as deep as the lone adatom, and any that split or came within 4.3 Å of its periodic image was dropped. r²SCAN+rVV10 at 450 eV on a 1×1 k-mesh shifted off Γ began to relax 35 of their low structures, and went on with 13, of which 5 had the full settings. A potential also chose some of the relaxations' steps, but every structure here ends on DFT's own forces (at most 0.06 eV/Å, or 0.08 in the other relaxed methods).", "definitions": "A cluster is heaped if an atom sits on top of others, or stands over 1.2 Å above one and clearly further from the slab, so an upright one counts. Any other is called flat, and can be tilted, puckered or even three-dimensional. Either may be a saddle. One under which a bond of the slab has parted counts apart, as reacted. Reactions, alloying and defects weren't searched for. But for their difference, the energies are of the lower of flat and heaped, and a positive binding is a gain.", "known_errors": "This method missed our own marks against measurements. In r²SCAN+rVV10, dimers' binding on metals had a median error of 47% (0.09 eV; always guessing the measured median gives 34%), too strong in 6 of 14, with the right sign in 10 of 11 changes over 0.1 eV. Lone atoms' binding, nearly all on metals, had a median error of 26% (0.53 eV; always guessing the measured median gives 15%), too strong in 21 of 26, with the right sign in 48 of 62 changes over 0.1 eV. Whether the flat cluster of six is the lower gave the observed wetting in 50 of 59 pairs, and wrongly said 'wets' in 9 and 'does not wet' in 0, while guessing that metals alone are wetted gets 50. No nitride, silica or passivated face was among these. A search of twice the effort from another seed, on 25 random pairs of this sort, ended over 0.1 eV lower for 8 of 129 structures and as much higher for 1 (by at most 1.2 eV, or 11% of that one's binding against free atoms). It found 6 forms that the first hadn't, and missed 3. With a denser mesh (and a metal one layer thicker) or a wider sheet, the binding per atom of 12 clusters of four against free atoms moved by at most 0.09 eV (2%). Heaped less flat moved by at most 0.11 eV (10% of its mean size), but for one case whose new search missed the lowest heap, by 2.0 eV.", "doubts": ["Some of these results are doubtful; see the notes after them."], "energies_eV": {"heaped less flat, for the whole cluster (positive if flat is lower)": {"r²SCAN+rVV10": 0.27, "PBEsol": 0.41, "rev-vdW-DF2": 0.17, "HSE06+D3(BJ)": 0.31}, "binding per atom, against lone adatoms": {"r²SCAN+rVV10": 0.33, "PBEsol": 0.31, "rev-vdW-DF2": 0.16, "HSE06+D3(BJ)": 0.25}, "binding of the last atom, against a lone adatom": {"r²SCAN+rVV10": 0.59, "PBEsol": 0.55, "rev-vdW-DF2": 0.16}, "energy per atom over the bulk metal": {"r²SCAN+rVV10": 1.2, "PBEsol": 0.91, "rev-vdW-DF2": 0.97}, "binding per atom, against free atoms": {"r²SCAN+rVV10": 0.62, "PBEsol": 0.8, "rev-vdW-DF2": 0.4, "HSE06+D3(BJ)": 0.71}, "binding against two clusters, of 2 and 2 atoms": {"r²SCAN+rVV10": 0.65, "PBEsol": 0.58, "rev-vdW-DF2": 0.21, "HSE06+D3(BJ)": 0.5}}, "agreement_on_the_sign": {"heaped less flat, for the whole cluster (positive if flat is lower)": "all 4 methods agree", "binding per atom, against lone adatoms": "all 4 methods agree"}, "reacted_over_the_lowest_intact_in_r²SCAN+rVV10_eV": -0.65, "structures_in_r²SCAN+rVV10": {"surface_cell_ang": [[10.87, 0.0], [0.0, 10.87]], "flat": {"shape": "a line", "raised_atoms": 0, "distances_between_neighbours_ang": [2.94, 2.96, 2.96], "each_atom's_nearest_in_the_slab_ang": ["H 2.34, H 2.34", "H 2.42, H 2.42", "H 2.42, H 2.42", "H 2.33, H 2.33"], "heights_over_the_clean_slab's_highest_atom_but_H_ang": [0.81, 0.97, 0.97, 0.81], "largest_move_of_a_slab_atom_but_H_ang": 0.17, "atoms'_Hirshfeld_moments_muB": [0.0, 0.0, 0.0, 0.0], "moment_of_the_cell_muB": 0.0, "highest_filled_and_lowest_empty_level_on_the_mesh_from_the_vacuum_eV": [-3.18, -3.04], "binding_within_the_cluster_lifted_off_and_frozen_eV": 0.32, "binding_of_that_frozen_cluster_to_the_slab_eV": 2.17, "distance_to_its_periodic_image_ang": 6.5, "atoms_from_its_middle_ang": ["Mg -3.13 -3.13 -0.08", "Mg -1.04 -1.04 0.08", "Mg 1.04 1.04 0.08", "Mg 3.13 3.13 -0.08"], "nearest_slab_atoms_ang": ["H 5.38 2.77 0.39", "H 2.77 5.39 0.39", "H -2.78 -5.39 0.39", "H -5.39 -2.78 0.39", "H -0.28 3.02 0.51", "H 3.02 -0.28 0.51", "H 0.27 -3.03 0.51", "H -3.03 0.27 0.51", "Si 4.09 1.26 -2.11", "Si -1.28 -4.10 -2.11", "Si -4.11 -1.27 -2.11", "Si 1.26 4.09 -2.11", "Si 5.86 2.32 -0.99", "Si 2.32 5.86 -0.99", "Si -2.33 -5.87 -0.99", "Si -5.87 -2.33 -0.99", "Si -0.62 3.33 -0.93", "Si 3.33 -0.62 -0.93", "Si 0.60 -3.34 -0.93", "Si -3.34 0.60 -0.93", "Si 1.41 -1.42 -2.02", "Si -1.42 1.41 -2.02", "Si 2.69 2.69 -3.40", "Si -2.71 -2.70 -3.40"]}, "heaped": {"shape": "planar", "raised_atoms": 1, "distances_between_neighbours_ang": [2.94, 2.94, 3.08, 3.09, 3.12], "each_atom's_nearest_in_the_slab_ang": ["Si 2.84, Si 2.84, H 2.88, H 2.88, Si 2.92, Si 2.92", "H 2.38, H 2.38", "H 2.37, H 2.38", "H 2.77, H 2.82"], "heights_over_the_clean_slab's_highest_atom_but_H_ang": [-0.19, 1.22, 1.24, 2.93], "largest_move_of_a_slab_atom_but_H_ang": 0.2, "bader_charge_e": 2.47, "atoms'_Hirshfeld_moments_muB": [0.0, 0.0, 0.0, 0.0], "moment_of_the_cell_muB": 0.0, "highest_filled_and_lowest_empty_level_on_the_mesh_from_the_vacuum_eV": [-3.54, -3.44], "binding_within_the_cluster_lifted_off_and_frozen_eV": 0.79, "binding_of_that_frozen_cluster_to_the_slab_eV": 1.42, "distance_to_its_periodic_image_ang": 8.1, "atoms_from_its_middle_ang": ["Mg 0.00 0.01 -1.49", "Mg -1.82 -1.82 -0.08", "Mg 1.82 1.82 -0.06", "Mg 0.01 -0.02 1.63"], "nearest_slab_atoms_ang": ["H 1.29 4.13 0.10", "H 4.13 1.30 0.10", "H -4.13 -1.28 0.11", "H -1.28 -4.13 0.11", "H 1.67 -1.66 0.15", "H -1.68 1.69 0.15", "Si -2.01 2.01 -1.29", "Si 2.00 -1.99 -1.29", "Si -0.08 2.77 -2.46", "Si -2.76 0.08 -2.45", "Si 2.76 -0.06 -2.46", "Si 0.07 -2.75 -2.45", "Si -1.32 -1.31 -3.77", "Si 1.32 1.33 -3.77", "Si -4.57 -0.86 -1.29", "Si -0.87 -4.56 -1.29", "Si 4.56 0.87 -1.29", "Si 0.87 4.57 -1.29"]}, "reacted": {"shape": "planar", "distances_between_neighbours_ang": [2.82, 2.96, 3.0, 3.38, 3.68], "each_atom's_nearest_in_the_slab_ang": ["H 1.94, Si 2.78", "H 2.12, H 2.28", "H 1.84, Si 2.68", "H 2.83, Si 2.91, Si 3.01"], "heights_over_the_clean_slab's_highest_atom_but_H_ang": [2.65, 1.37, 2.09, 1.58], "slab_bonds_parted": {"H–Si": 1}, "largest_move_of_a_slab_atom_but_H_ang": 0.13, "bader_charge_e": 3.13, "atoms'_Hirshfeld_moments_muB": [0.0, 0.0, 0.0, 0.0], "moment_of_the_cell_muB": 0.0, "highest_filled_and_lowest_empty_level_on_the_mesh_from_the_vacuum_eV": [-3.7, -3.4], "distance_to_its_periodic_image_ang": 6.2, "atoms_from_its_middle_ang": ["Mg 0.76 -2.28 0.72", "Mg -0.46 2.59 -0.55", "Mg 1.36 0.57 0.17", "Mg -1.66 -0.88 -0.34"], "nearest_slab_atoms_ang": ["H 1.83 -0.78 1.33", "H -2.58 2.38 -0.55", "H 3.14 1.74 -0.51", "H 0.02 4.82 -0.50", "H 2.86 -3.18 -0.49", "Si 0.84 -1.17 -1.81", "H -2.40 -3.60 -0.47", "Si -1.09 3.49 -3.17", "Si -2.98 2.63 -2.00", "Si -0.99 -2.02 -3.04", "Si -0.25 5.33 -1.91", "Si 3.55 1.48 -1.97", "Si 2.53 -2.83 -1.93", "Si -1.93 -3.85 -1.87", "Si 1.73 0.58 -3.16"]}}, "states_in_HSE06+D3(BJ)": {"flat": {"moment_of_the_cell_muB": 0.0, "highest_filled_and_lowest_empty_level_on_the_mesh_from_the_vacuum_eV": [-3.14, -2.96]}, "heaped": {"moment_of_the_cell_muB": 0.0, "highest_filled_and_lowest_empty_level_on_the_mesh_from_the_vacuum_eV": [-3.55, -3.31]}, "clean slab": {"band_edges_from_the_vacuum_on_a_2x2_mesh_through_Gamma_eV": [-5.43, -3.59]}, "D3's_part_of_heaped_less_flat_which_can_jump_with_coordination_eV": 0.2}, "lone_adatom": {"binding_against_the_free_atom_eV": {"r²SCAN+rVV10": 0.29, "PBEsol": 0.49, "rev-vdW-DF2": 0.24, "HSE06+D3(BJ)": 0.46}, "in_r²SCAN+rVV10": {"each_atom's_nearest_in_the_slab_ang": ["H 2.95, H 2.95, H 2.95, H 2.95, Si 3.02, Si 3.02"], "heights_over_the_clean_slab's_highest_atom_but_H_ang": [1.11], "largest_move_of_a_slab_atom_but_H_ang": 0.07, "bader_charge_e": 0.61, "atoms'_Hirshfeld_moments_muB": [0.0], "moment_of_the_cell_muB": 0.0, "highest_filled_and_lowest_empty_level_on_the_mesh_from_the_vacuum_eV": [-4.2, -3.46]}}, "free_atom's_unpaired_electrons": {"r²SCAN+rVV10": 0.0, "PBEsol": 0.0, "rev-vdW-DF2": 0.0, "HSE06+D3(BJ)": 0.0}, "bulk_metal_cohesive_energy_eV": {"r²SCAN+rVV10": 1.82, "PBEsol": 1.72, "rev-vdW-DF2": 1.37}, "clean_slab_in_r²SCAN+rVV10": {"band_edges_from_the_vacuum_on_a_2x2_mesh_through_Gamma_eV": [-5.19, -3.77]}, "other_runs": "Those of the lone adatom, the clean slab and the other references are in this pair's record of two atoms, and each smaller cluster's in its own.", "notes_on_the_results": {"doubts": ["The lone adatom is only metastable. A separate search found one that stretches or opens a bond of the surface, and is more strongly bound by 0.47 eV in r²SCAN+rVV10 (62% of its binding) and 0.17 eV in rev-vdW-DF2 (41% of its binding).", "With 4 Mg a reacted structure lies lower in r²SCAN+rVV10, so the intact ones that the energies use are only metastable.", "The program questioned the state or energy of the lone adatom in HSE06+D3(BJ) (dispersion_reference_change) and the flat cluster in HSE06+D3(BJ) (gap_may_close)."]}, "run_times": ["relaxations with a learned potential, and not DFT, 5 runs (84 atoms): 1 to 11 s each on one shared H100.", "search for a cluster's structures on the learned potential PET-MAD-S v1.6.0 (84 atoms): 390 s on 8 vCPUs (Intel Xeon).", "search for a cluster's structures on the learned potential PET-OMat-S v1.0.0 (84 atoms): 244 s on 8 vCPUs (Intel Xeon).", "r²SCAN+rVV10 points of a first look at a cluster, in the DFT code, 8 runs (84 atoms): 10 to 12 s each on one H100.", "r²SCAN+rVV10 points of a first look at a cluster (first steps chosen on PET-MAD-S v1.6.0, corrected to them), in the DFT code, 16 runs (84 atoms): 17 to 31 s each on one H100.", "r²SCAN+rVV10 points of a first look at a cluster (first steps chosen on PET-OMat-S v1.0.0, corrected to them), in the DFT code, 11 runs (84 atoms): 16 to 33 s each on one H100.", "r²SCAN+rVV10 points that relax a cluster (first steps chosen on PET-OMat-S v1.0.0, corrected to them), in the DFT code, 6 runs (84 atoms): 15 to 36 s each on one H100.", "r²SCAN+rVV10 points that relax a cluster, in the DFT code, 3 runs (84 atoms): 15 to 41 s each on one H100.", "r²SCAN+rVV10 points that relax a cluster (first steps chosen on PET-MAD-S v1.6.0, corrected to them), in the DFT code, 3 runs (84 atoms): 15 to 17 s each on one H100.", "r²SCAN+rVV10 points that relax a cluster, with the search for lower states (first steps chosen on PET-OMat-S v1.0.0, corrected to them), in the DFT code, 3 runs (84 atoms): 22 to 40 s each on one H100.", "r²SCAN+rVV10 points that relax a cluster, with the search for lower states (first steps chosen on PET-MAD-S v1.6.0, corrected to them), in the DFT code (84 atoms): 29 s on one H100.", "r²SCAN+rVV10 points that relax a cluster, with the search for lower states, in the DFT code (84 atoms): 22 s on one H100.", "search for a cluster's structures at the lone adatom's depth, on the learned potential PET-MAD-S v1.6.0, 2 runs (84 atoms): 118 to 184 s each on 16 vCPUs (AMD EPYC, Intel Xeon).", "search for a cluster's structures at the lone adatom's depth, on the learned potential PET-OMat-S v1.0.0, 2 runs (84 atoms): 68 to 140 s each on 16 vCPUs (AMD EPYC, Intel Xeon).", "PBEsol points that relax a cluster, with the search for lower states (first steps chosen on PET-OMat-S v1.0.0, corrected to them), in the DFT code, 2 runs (84 atoms): 23 to 35 s each on one H100.", "rev-vdW-DF2 points that relax a cluster, with the search for lower states (first steps chosen on PET-OMat-S v1.0.0, corrected to them), in the DFT code, 2 runs (84 atoms): 21 to 22 s each on one H100.", "HSE06+D3(BJ) single point of a cluster on its slab, with the search for lower states, in the DFT code, 2 runs (84 atoms): 28 to 30 s each on one H100.", "r²SCAN+rVV10 single points of a cluster lifted off its slab, with the search for lower states, in the DFT code, 2 runs (4 atoms): 10 to 16 s each on one H100."]}